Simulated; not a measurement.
{"property": "how strain changes a point defect's energies", "host": "α-Al2O3", "formula": "Al2O3", "defect": "Hf on a site of Al paired with Mg on a site of Al", "symbol": "Hf_Al–Mg_Al", "method": "Plane-wave PAW DFT, in a supercell of 190 sites with one k-point away from Γ, Gaussian smearing of 0.01 eV and no symmetry, at 0 K and without vibrations, dispersion or spin–orbit coupling. Each charge starts from its own lowest site, structure and spin, which a search of many sites, rebonded shapes and random moves had found in r²SCAN and HSE06, without strain and with an older build. HSE06 relaxed the atoms to 0.005 eV/Å without strain, and to 0.01 at each strain of the series. DD-r²SCAN, r²SCAN and HSEsol each moved the atoms again, without strain. Each method has its own lattice and elastic constants, and its cutoff's middle is 510 eV in HSE06, 570 eV in DD-r²SCAN, 570 eV in r²SCAN and 570 eV in HSEsol. DD-r²SCAN is a dielectric-dependent global hybrid on r²SCAN, whose 32.2% of exact exchange is the inverse of r²SCAN's optical permittivity. G₀W₀ gives only the slope of the host's gap, on r²SCAN's orbitals and lattice and among 4×4×4 k-points. Each relaxed cell was searched for lower electronic states, with an open shell's net spin held. A strained one starts from the unstrained structure and magnetic order, so another form may come lower under strain. Dipoles come from the stress less the perfect supercell's, averaged over the defect's own symmetry. Charged formation energies have Kumagai and Oba's correction, with r²SCAN's static permittivity and its slope in the strain. Their dipoles take the band edge's own slope, in place of the program's estimated offset.", "known_error": "Against measurements, and as a share of their mean size, HSE06 missed the volumes of 12 dopants in Si, Ge, GaAs and diamond by 20% on average, the pressure shifts of 16 levels in Si, Ge, GaAs and InP by 19%, and the traceless dipoles of 6 defects in Si and diamond by 26%, with every clear sign right. Most of those levels' shifts are largely the band's own. No other host was checked, and so no oxide or nitride.", "definitions": "Strain and stress are positive in tension. The conventional cell's a lies along x and its b in the plane of x and y, and tensors are listed as xx, yy, zz, yz, xz and xy. The elastic dipole is minus the formation energy's slope in the strain, with the atoms' chemical potentials fixed. The relaxation volume is that energy's slope in the pressure, where 1 Å³ is 6.24 meV/GPa. It's the crystal's change of volume at a fixed number of sites. An atom's listed neighbours are only its nearest, and may leave out bonds that are over about a tenth longer. A charged defect's values depend on where its electrons go, and have the Fermi level tied to the valence band's top unless they name the conduction band. Where a strain splits either edge, dipoles and slopes take its mean, while the series takes the highest valence state and the lowest conduction one. Under biaxial strain the crystal is a film on the named plane with a free face, and under uniaxial stress a bar along the named direction with free sides, both by linear elasticity. Slopes are for the printed orientation under each equivalent plane or direction. The series takes at each sign the one that lowers the energy most, as if the defect could turn. Each charge is oriented and turned by itself, so the difference of two charges' printed slopes needn't be a level's. The values hold only for the printed form and its copies under the host's symmetry. Any form on an unlike site or along an unlike bond wasn't strained, though it can lie close in energy and have slopes of the other sign.", "notes": ["By the search it can also take the charge -2, at which it wasn't strained.", "All the methods share a supercell and k-point that needn't have the host's symmetry. Where an unpaired electron has nearly equal orbitals to choose from, that can pick one or turn the dipole.", "r²SCAN has no value for the charge +1, since its spin was shared out differently."], "host_crystal": {"space_group": "R-3c", "a_b_c_Å": {"HSE06": [4.753, 4.753, 12.98], "DD-r²SCAN": [4.719, 4.719, 12.89], "r²SCAN": [4.759, 4.759, 12.996], "HSEsol": [4.73, 4.73, 12.906]}, "volume_per_atom_Å3": {"HSE06": 8.46, "DD-r²SCAN": 8.29, "r²SCAN": 8.5, "HSEsol": 8.34}, "bulk_modulus_GPa": {"HSE06": 258, "DD-r²SCAN": 277, "r²SCAN": 255, "HSEsol": 266}, "elastic_constants_in_HSE06_GPa": {"C11": 500, "C12": 166, "C13": 121, "C14": 21, "C24": -21, "C33": 503, "C44": 150, "C56": 21, "C66": 167}, "band_gap_eV": {"HSE06": 8.17, "DD-r²SCAN": 10.51, "r²SCAN": 7.15, "HSEsol": 8.29}, "gap_under_pressure_meV_per_GPa": {"HSE06": 51.3, "DD-r²SCAN": 50.2, "r²SCAN": 49.6, "HSEsol": 49.6, "G₀W₀": 56.8}, "dipole_to_add_per_unit_charge_for_the_conduction_band_in_HSE06_eV": [17.6, 17.6, 5.3, 0.0, 0.0, 0.0]}, "states": [{"charge": 1, "net_spin_μB": 1, "structure_in_HSE06": {"point_group_within_0.04_Å": "1", "in_words": "One Mg has 3 O at 1.89 to 1.93 Å and 2 O at 2.10 to 2.11 Å, and lies 0.16 Å from a site of Al, which in the perfect crystal has 6 neighbours at a mean 1.91 Å. One Hf has 6 O at 1.97 to 2.15 Å, 1 Al at 2.83 Å and 1 Mg at 2.85 Å, and lies on a site of Al, which in the perfect crystal has 6 neighbours at a mean 1.91 Å. The largest moments, in μB, are 0.57 on O and 0.27 on O.", "nearest_atoms_Å": ["Mg 0.01 1.37 -0.38", "Hf -0.01 -1.37 0.38", "O 0.98 2.83 -1.07", "O -1.78 1.48 -1.08", "O 0.77 -0.22 -1.16", "O -0.84 0.23 1.18", "O 1.81 -1.51 1.14", "O -0.99 -2.92 1.14", "O 1.44 1.36 1.16", "O -1.52 -1.44 -1.10", "O 0.78 -2.73 -1.09", "O -0.87 2.76 1.31", "Al 0.02 -1.42 -2.45", "O -1.48 4.04 3.21"]}, "Bader_charges_and_volumes_in_HSE06": "Mg +1.74 e and 4.3 Å³; Hf +2.73 e and 9.3 Å³; the perfect host's Al +2.59 e and 3.1 Å³; the perfect host's O -1.72 e and 12.0 Å³", "elastic_dipole_eV": {"HSE06": [24.5, 22.7, 26.4, -0.9, 1.5, 0.4], "DD-r²SCAN": [25.5, 25.3, 28.6, 0.7, 2.1, -0.1], "HSEsol": [24.7, 22.6, 26.1, -1.2, 1.4, 0.5]}, "relaxation_volume_Å3": {"HSE06": 15.3, "DD-r²SCAN": 15.4, "HSEsol": 14.8}, "relaxation_volume_with_the_Fermi_level_at_the_conduction_band_Å3": {"HSE06": 23.5, "DD-r²SCAN": 23.4, "HSEsol": 22.7}, "slopes_of_the_formation_energy": {"meV_per_%_of_biaxial_strain": {"(0 0 1)": {"HSE06": -345, "DD-r²SCAN": -370, "HSEsol": -342}}, "meV_per_%_of_strain_under_uniaxial_stress": {"[1 0 0]": {"HSE06": -135, "DD-r²SCAN": -131, "HSEsol": -136}, "[0 1 0]": {"HSE06": -112, "DD-r²SCAN": -135, "HSEsol": -109}, "[1 1 0]": {"HSE06": -116, "DD-r²SCAN": -126, "HSEsol": -116}}}}, {"charge": 0, "net_spin_μB": 0, "structure_in_HSE06": {"point_group_within_0.1_Å": "1", "in_words": "One Mg has 6 O at 1.90 to 2.14 Å and 3 Al at 2.72 to 2.75 Å, and lies on a site of Al, which in the perfect crystal has 6 neighbours at a mean 1.91 Å. One Hf has 6 O at 1.95 to 2.15 Å and 1 Al at 2.82 Å, and lies on a site of Al, which in the perfect crystal has 6 neighbours at a mean 1.91 Å.", "nearest_atoms_Å": ["Mg -0.01 1.40 -0.34", "Hf 0.01 -1.40 0.34", "O 1.01 2.79 -1.13", "O -1.77 1.42 -1.12", "O -0.84 0.14 1.17", "O 1.82 -1.55 1.12", "O 0.76 -0.23 -1.19", "O -0.99 -2.95 1.11", "O -0.76 2.63 1.14", "O 1.49 1.29 1.12", "O -1.51 -1.49 -1.13", "O 0.79 -2.77 -1.13", "Al -0.02 1.35 2.38", "Al -2.37 2.66 0.24", "Al 2.37 2.66 0.24", "Al 0.02 -1.45 -2.48"]}, "Bader_charges_and_volumes_in_HSE06": "Mg +1.74 e and 4.2 Å³; Hf +2.73 e and 9.3 Å³", "elastic_dipole_eV": {"HSE06": [24.7, 23.2, 20.7, 0.6, -0.7, -0.4], "DD-r²SCAN": [26.3, 24.6, 21.8, 0.6, -0.8, -0.4], "r²SCAN": [24.2, 22.7, 20.3, 0.6, -0.7, -0.4], "HSEsol": [24.7, 23.2, 20.4, 0.6, -0.7, -0.4]}, "relaxation_volume_Å3": {"HSE06": 14.2, "DD-r²SCAN": 14.0, "r²SCAN": 14.0, "HSEsol": 13.7}, "slopes_of_the_formation_energy": {"meV_per_%_of_biaxial_strain": {"(0 0 1)": {"HSE06": -379, "DD-r²SCAN": -404, "r²SCAN": -373, "HSEsol": -377}}, "meV_per_%_of_strain_under_uniaxial_stress": {"[1 0 0]": {"HSE06": -142, "DD-r²SCAN": -152, "r²SCAN": -140, "HSEsol": -142}, "[0 1 0]": {"HSE06": -131, "DD-r²SCAN": -141, "r²SCAN": -131, "HSEsol": -132}, "[1 1 0]": {"HSE06": -125, "DD-r²SCAN": -134, "r²SCAN": -124, "HSEsol": -125}}}}, {"charge": -1, "net_spin_μB": 1, "structure_in_HSE06": {"point_group_within_0.04_Å": "3", "in_words": "One Mg has 3 O at 1.95 Å, 3 O at 2.12 Å, 1 Hf at 2.78 Å and 3 Al at 2.79 to 2.80 Å, and lies on a site of Al, which in the perfect crystal has 6 neighbours at a mean 1.91 Å. One Hf has 6 O at 2.05 to 2.14 Å, 1 Mg at 2.78 Å and 3 Al at 2.89 Å, and lies on a site of Al, which in the perfect crystal has 6 neighbours at a mean 1.91 Å. The largest moments, in μB, are 0.63 on Hf.", "nearest_atoms_Å": ["Mg 0.00 0.00 -1.39", "Hf 0.00 0.00 1.39", "O 1.76 0.14 -2.22", "O -0.76 -1.60 -2.22", "O -1.00 1.46 -2.22", "O 1.89 -0.12 2.17", "O -0.84 1.70 2.17", "O -1.05 -1.57 2.17", "O 0.84 -1.39 -0.01", "O -1.62 -0.03 -0.01", "O 0.78 1.42 -0.01", "Al -2.38 1.37 -0.88", "Al 0.00 -2.75 -0.88", "Al 2.38 1.38 -0.88", "Al 0.00 2.83 0.81", "Al 2.46 -1.41 0.81", "Al -2.45 -1.42 0.81"]}, "Bader_charges_and_volumes_in_HSE06": "Mg +1.74 e and 4.3 Å³; Hf +2.19 e and 11.2 Å³", "elastic_dipole_eV": {"HSE06": [33.3, 33.3, 13.0, 0.0, 0.0, 0.0], "DD-r²SCAN": [35.2, 35.2, 14.2, 0.0, 0.0, 0.0], "r²SCAN": [32.9, 32.9, 12.0, 0.0, 0.0, 0.0], "HSEsol": [33.2, 33.2, 12.6, 0.0, 0.0, 0.0]}, "relaxation_volume_Å3": {"HSE06": 16.2, "DD-r²SCAN": 16.1, "r²SCAN": 16.0, "HSEsol": 15.6}, "relaxation_volume_with_the_Fermi_level_at_the_conduction_band_Å3": {"HSE06": 8.0, "DD-r²SCAN": 8.0, "r²SCAN": 8.0, "HSEsol": 7.6}, "slopes_of_the_formation_energy": {"meV_per_%_of_biaxial_strain": {"(0 0 1)": {"HSE06": -603, "DD-r²SCAN": -635, "r²SCAN": -600, "HSEsol": -601}}, "meV_per_%_of_strain_under_uniaxial_stress": {"[1 0 0], [0 1 0], [1 1 0]": {"HSE06": -211, "DD-r²SCAN": -224, "r²SCAN": -212, "HSEsol": -212}}}}], "levels": [{"transition": "(+1/0)", "above_the_valence_band_eV": {"HSE06": 0.38, "DD-r²SCAN": 1.33, "HSEsol": 0.34}, "growth_of_its_distance_from_the_valence_band_meV_per_GPa": {"HSE06": -7, "DD-r²SCAN": -9, "HSEsol": -7}, "growth_of_its_distance_from_the_conduction_band_meV_per_GPa": {"HSE06": 58, "DD-r²SCAN": 59, "HSEsol": 56}}, {"transition": "(0/-1)", "notes": ["These charges' lowest forms are different centres, on unlike sites, along unlike axes or with their parts exchanged. So this level and its shifts hold only if the defect can move from one to the other."], "above_the_valence_band_eV": {"HSE06": 7.23, "DD-r²SCAN": 8.31, "r²SCAN": 6.4, "HSEsol": 7.28}, "growth_of_its_distance_from_the_valence_band_meV_per_GPa": {"HSE06": 13, "DD-r²SCAN": 13, "r²SCAN": 12, "HSEsol": 12}, "growth_of_its_distance_from_the_conduction_band_meV_per_GPa": {"HSE06": 39, "DD-r²SCAN": 37, "r²SCAN": 37, "HSEsol": 38}}], "agreement_of_the_methods": "Each of the defect's volumes and slopes has 3 to 4 methods. Of the 19 that aren't close to zero, they agree on every sign, and their range is a median 6% of the largest size. They agree on the order of the charges' volumes.", "series_in_HSE06": {"hydrostatic_pressure": {"volume_change_%": [-1.5, 0.0, 1.5], "pressure_GPa": [3.99, 0.0, -3.74], "band_gap_eV": [8.369, 8.17, 7.973], "charge_+1": {"change_in_formation_energy_meV": [372, 0, -364], "the_same_at_the_conduction_band_meV": [571, 0, -561], "mean_distance_from_Mg_to_its_5_nearest_O_Å": [1.978, 1.991, 2.004], "mean_distance_from_Hf_to_its_6_nearest_O_Å": [2.038, 2.045, 2.051]}, "charge_0": {"change_in_formation_energy_meV": [346, 0, -338], "mean_distance_from_Mg_to_its_5_nearest_O_Å": [1.984, 1.996, 2.008], "mean_distance_from_Hf_to_its_6_nearest_O_Å": [2.035, 2.041, 2.048]}, "charge_-1": {"change_in_formation_energy_meV": [395, 0, -386], "mean_distance_from_Mg_to_its_6_nearest_O_Å": [2.026, 2.039, 2.053], "mean_distance_from_Hf_to_its_6_nearest_O_Å": [2.086, 2.095, 2.103]}, "(+1/0)_above_the_valence_band_eV": [0.355, 0.38, 0.406], "(0/-1)_between_different_centres_above_the_valence_band_eV": [7.283, 7.235, 7.186]}, "biaxial_strain_on_(0 0 1)": {"strain_%": [-2.0, -1.0, 0.0, 1.0, 2.0], "stress_GPa": [-13.01, -6.29, 0.0, 5.88, 11.37], "volume_change_per_unit_strain": 1.52, "band_gap_eV": [8.594, 8.408, 8.17, 7.843, 7.519], "rise_of_the_valence_top_beyond_its_mean_slope_meV": [222, 88, 0, -2, -6], "charge_+1": {"change_in_formation_energy_meV": [912, 433, 0, -344, -688], "the_same_at_the_conduction_band_meV": [1336, 671, 0, -671, -1339], "mean_distance_from_Mg_to_its_5_nearest_O_Å": [1.966, 1.978, 1.991, 2.003, 2.017], "mean_distance_from_Hf_to_its_6_nearest_O_Å": [2.028, 2.036, 2.045, 2.053, 2.061]}, "charge_0": {"change_in_formation_energy_meV": [770, 382, 0, -375, -744], "mean_distance_from_Mg_to_its_5_nearest_O_Å": [1.968, 1.982, 1.996, 2.01, 2.025], "mean_distance_from_Hf_to_its_6_nearest_O_Å": [2.025, 2.033, 2.041, 2.049, 2.058]}, "charge_-1": {"change_in_formation_energy_meV": [998, 520, 0, -600, -1191], "mean_distance_from_Mg_to_its_6_nearest_O_Å": [2.007, 2.023, 2.039, 2.056, 2.072], "mean_distance_from_Hf_to_its_6_nearest_O_Å": [2.075, 2.085, 2.095, 2.104, 2.113]}, "(+1/0)_above_the_valence_band_eV": [0.238, 0.329, 0.38, 0.349, 0.325], "(0/-1)_between_different_centres_above_the_valence_band_eV": [7.462, 7.372, 7.235, 7.01, 6.787]}, "uniaxial_stress_along_[1 0 0]_unless_another_is_named": {"strain_%": [-1.0, 0.0, 1.0], "stress_GPa": [-4.3, 0.0, 4.23], "volume_change_per_unit_strain": 0.53, "band_gap_eV": [8.242, 8.17, 8.053], "rise_of_the_valence_top_beyond_its_mean_slope_meV": [40, 0, 0], "charge_+1": {"direction": ["[0 1 0]", null, "[1 0 0]"], "change_in_formation_energy_meV": [148, 0, -139], "the_same_at_the_conduction_band_meV": [220, 0, -256], "mean_distance_from_Mg_to_its_5_nearest_O_Å": [1.988, 1.991, 1.998], "mean_distance_from_Hf_to_its_6_nearest_O_Å": [2.041, 2.045, 2.048]}, "charge_0": {"direction": ["[1 1 0]", null, "[1 0 0]"], "change_in_formation_energy_meV": [124, 0, -142], "mean_distance_from_Mg_to_its_5_nearest_O_Å": [1.992, 1.996, 2.001], "mean_distance_from_Hf_to_its_6_nearest_O_Å": [2.039, 2.041, 2.044]}, "charge_-1": {"change_in_formation_energy_meV": [155, 0, -216], "mean_distance_from_Mg_to_its_6_nearest_O_Å": [2.031, 2.039, 2.045], "mean_distance_from_Hf_to_its_6_nearest_O_Å": [2.092, 2.095, 2.098]}, "(+1/0)_above_the_valence_band_eV": [0.356, 0.38, 0.377], "(0/-1)_between_different_centres_above_the_valence_band_eV": [7.265, 7.235, 7.161]}}, "run_times": ["HSE06 relaxation and search for lower states of the perfect supercell, in the DFT code (190 atoms): 35 s on one H200.", "HSE06 relaxation and search for lower states, in the DFT code, 3 runs (190 atoms): 27 to 55 s each on one H100.", "HSE06 relaxations and searches for lower states under strain of the perfect supercell, in the DFT code (190 atoms): 43 s on one H100.", "HSE06 relaxations and searches for lower states under strain of the perfect supercell, in the DFT code, 4 runs (190 atoms): 38 to 74 s each on one H200.", "HSE06 relaxations and searches for lower states under strain, in the DFT code, 3 runs (190 atoms): 192 to 322 s each on one H100.", "DD-r²SCAN relaxation and search for lower states of the perfect supercell, in the DFT code (190 atoms): 36 s on one H200.", "DD-r²SCAN relaxation and search for lower states, in the DFT code, 3 runs (190 atoms): 41 to 65 s each on one H100.", "r²SCAN relaxation and search for lower states of the perfect supercell, in the DFT code (190 atoms): 118 s on 8 vCPUs (AMD EPYC).", "r²SCAN relaxation and search for lower states, in the DFT code, 3 runs (190 atoms): 225 to 398 s each on 8 vCPUs (AMD EPYC 9755).", "HSEsol relaxation and search for lower states of the perfect supercell, in the DFT code (190 atoms): 35 s on one H200.", "HSEsol relaxation and search for lower states, in the DFT code, 3 runs (190 atoms): 48 to 89 s each on one H100."]}